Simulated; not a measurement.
{"formula": "Rb2Tl2PdO6", "space_group": "C2/m", "property": "effective masses", "method": {"name": "r²SCAN without spin–orbit coupling or phonons, as the bare bands' conductivity masses, averaged over each edge's carriers at 300 K", "program": "The DFT code and BoltzTraP2 26.3.1", "known_error": "We have no test on the edges of a gap that may lie between d levels, whose masses depend strongly on the functional."}, "notes": ["A carrier's mass is the harmonic mean over directions.", "The distance to the next band is the least at one k-point, among the states within 0.1 eV of the edge.", "Coordinates of k are in the reciprocal axes of the conventional cell.", "The remaining notes are on the crystal's structure and ground state.", "In our tests on compounds of Rh, Ir, Pd, Pt or Au with oxygen or a halogen, the gap in r²SCAN was typically 30 to 50% narrower than HSE06's, which may itself be too wide."], "structure": {"cell": {"a": 5.802, "b": 9.887, "c": 6.755, "beta": 106.86}, "sites": [["Rb", "4g", 0, 0.1696, 0], ["Tl", "4h", 0, 0.3348, 0.5], ["Pd", "2c", 0, 0, 0.5], ["O", "4i", 0.2365, 0, 0.3324], ["O", "8j", 0.2047, 0.149, 0.669]], "relaxed_in": "r²SCAN", "starting_structure": "a guess, made by putting other elements into another crystal's structure, and relaxing or resizing it with learned potentials"}, "values": {"electron_mass_mₑ": 0.56, "electron_masses_by_direction_mₑ": {"at 17° from a": 0.5, "along b": 0.55, "at 17° from the normal to the ab plane": 0.65}, "electron_density_of_states_mass_mₑ": 0.54, "effective_density_of_conduction_states_at_300_K_per_cm3": 1e+19, "conduction_bottom_at": "Γ", "distance_to_the_next_conduction_band_eV": 0.67, "hole_mass_mₑ": 2.4, "hole_masses_by_direction_mₑ": {"along b": 1.7, "at 16° from a": 2.1, "at 16° from the normal to the ab plane": 5.6}, "hole_density_of_states_mass_mₑ": 3.7, "effective_density_of_valence_states_at_300_K_per_cm3": 1.8e+20, "valence_top_at": "zone-boundary point k = (0, 1, 0.5)", "distance_to_the_next_valence_band_eV": 0.04}, "ground_state": {"method": "r²SCAN", "program": "dft", "energy_above_hull_meV_per_atom": 0, "magnetic_order": "none"}, "run_times": {"this_property": ["r²SCAN single point with band energies (11 atoms, 48 k-points, bands at 88 k-points): 36 s on 4 vCPUs (Intel Xeon).", "r²SCAN single point with band energies, 4 runs (11 atoms, 48 k-points): from 6 s (bands at 226 k-points) to 19 s (bands at 320 k-points) on 16 vCPUs, summing to 41 s.", "BoltzTraP2, band interpolation and Boltzmann transport (11 atoms, 5 bands, 564 irreducible k-points): 8 s on 4 vCPUs (AMD EPYC).", "Together these used 14 vCPU-minutes."]}}